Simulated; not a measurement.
{"material": "P6/mmm BaAg₅(10-10) on I-42d ZnSiAs₂(100)", "family": "metals on semiconductors and insulators", "design": {"substrate": "ZnSiAs2", "film": "BaAg5", "fit": 1}, "method": "One abrupt interface between two stoichiometric slabs in vacuum, at 0 K, with the film strained to the substrate. Indices are on the axes of each space group's standard setting. Each crystal was relaxed beforehand in r²SCAN+rVV10 in VASP. The learned potential PET-MAD ranked its faces and endings, and with D3 chose the arrangement, and but for magnetic metals and some other magnets set the film's thinning and inner displacements and each slab's far face, which DFT holds as they are. r²SCAN+rVV10 in our DFT code (PAW, 480 eV, dipole correction) relaxed up to 6 Å on each side of the interface, and the same atoms of each slab alone, for up to three pairs of endings. The values are those of the pair with the highest work of separation less the cost of its two cuts, which is the potential's less what the bare slabs gain in DFT. Band edges are those of the unstrained bulk crystals in HSE06, plus any spin–orbit shift from r²SCAN in VASP, lined up by the atoms' potentials in each slab's middle, and followed to the interface along any field there.", "check_against_measurements": {"summary": "The barriers were compared with published measurements on 249 pairs, whatever face was measured and with a pair's two barriers related by its measured gap, and were 0.45 eV off for electrons and 0.53 for holes (root mean square), with the largest misses on wide gaps. Their differences between two substrates under one metal beat predicting none, though for electrons only narrowly without the gaps of over 5 eV, but those between two metals on one substrate didn't: they were 0.44 eV off against 0.38, though 70% of those measured at 0.2 eV or more had the right sign. The works were compared with those of 62 pairs, mostly from liquid drops on ceramics or glass and then raised by 28% (the median by which the solid metals' calculated surface energies exceed their liquids' measured surface tensions), and were 0.76 J/m² too high on average, most of all on nitrides, SiC and diamond, and their differences were worse than predicting none (1.04 against 0.54 J/m²). The dipole is unchecked. Where two metals' barriers were calculated to differ by 0.65 eV or more, the measured difference was typically a third of that, so a ranking of metals is the calculation's, and may not hold in real contacts. The 25 electron barriers that were calculated at 0.6 eV or less, with 1.5 eV or more for holes, were 0.5 eV too low on average. About a fifth of the library was added after this comparison: most of its magnets, ordered alloys and semimetals, every crystal of over 24 atoms, and those with Pr, Nd or a noble gas. Eleven electron barriers with those metals, seven of them Cr's, were then 0.77 eV off, or 0.43 without Cr on BN, which was 2.2 eV too low. Three more were stopped unfinished.", "properties": {"electron barrier": {"bar": "missed, with an error in a change of substrate of 0.63 eV, against a bar of 0.40 and 1.31 for predicting no change", "least_change_taken_as_resolved": "0.65 eV"}, "hole barrier": {"bar": "missed, with an error in a change of substrate of 0.80 eV, against a bar of 0.40 and 1.71 for predicting no change", "least_change_taken_as_resolved": "0.8 eV"}}, "failed": {"a barrier's change between two metals on one substrate": "an error of 0.44 eV, against a bar of 0.40 and 0.38 for predicting no change", "work of separation": "an error in a change of 1.04 J/m², against a bar of 0.45 and 0.54 for predicting no change"}}, "warnings": ["Nothing tests how far the two crystals would react in time, or whether this interface could be grown. Other faces, endings or oxygen contents can give very different values."], "caution": "Some of these results are doubtful; see the notes after them.", "substrate": {"formula": "ZnSiAs2", "space_group": "I-42d", "lattice_lengths_A": [5.592, 5.592, 10.902], "face": "(100)", "cells_in_the_ending": 1, "outer_planes_before_relaxing": "As₂, Zn₂Si₂ at 1.4 Å, As₄ at 2.8 Å (the cut goes through a plane of As₄, and leaves it partly filled, with As₂)", "on_the_relaxed_bare_face": "each element's outermost atom lies at a depth of 0.0 Å for As, 1.5 Å for Si and 1.6 Å for Zn", "hse06_gap_eV": 1.69, "r2scan_rvv10_gap_without_spin_orbit_coupling_eV": 1.37, "spin_orbit_coupling_included": true, "bare_ionisation_energy_eV": 5.29, "bare_electron_affinity_eV": 3.59}, "film": {"formula": "BaAg5", "space_group": "P6/mmm", "lattice_lengths_A": [5.825, 5.825, 4.541], "face": "(10-10)", "cells_in_the_ending": 1, "outer_planes_before_relaxing": "BaAg, Ag at 1.7 Å, Ag₂ at 2.5 Å", "on_the_relaxed_bare_face": "each element's outermost atom lies at a depth of 0.0 Å for Ba and 0.2 Å for Ag", "note": "The lattice lengths are the unstrained crystal's, and the bare levels the strained film's.", "bare_work_function_eV": 2.74}, "fit": "5 cells of BaAg₅(10-10) on 2 of ZnSiAs₂(100), with [1-210] along [010], in 121.9 Å² and 218 atoms; the film is strained by −4.0% and −4.0% in the plane and +5.5% along its normal", "values": {"electron_barrier_eV": 0.96, "hole_barrier_eV": 0.73, "work_of_separation_J_per_m2": 1.16, "shortest_distance_across_A": 2.52, "interface_dipole_eV": -1.82}, "standard_errors": {}, "definitions": {"electron_barrier_eV": "The substrate's conduction edge less the Fermi level.", "hole_barrier_eV": "The Fermi level less the substrate's valence edge.", "work_of_separation_J_per_m2": "The energy to part the interface into two relaxed slabs, with the film still strained.", "shortest_distance_across_A": "The shortest distance between an atom of the substrate and one of the film.", "interface_dipole_eV": "How far joining raises the film's levels against the substrate's, from where a common vacuum level puts them."}, "search": ["the learned potential PET-MAD, with D3's dispersion, relaxed 32 placings of 2 pairs of endings, and has a work of separation of 1.21 J/m² for this one", "ZnSiAs₂ ends, before relaxing and in one cell of its face, in As₂, Zn₂Si₂ at 1.4 Å, As₄ at 2.8 Å (the cut goes through a plane of As₄, and leaves it partly filled, with As₂)", "BaAg₅ ends, before relaxing and in one cell of its face, in BaAg, Ag at 1.7 Å, Ag₂ at 2.5 Å"], "other_endings": ["in the same DFT with BaAg₅ ending in Ag, Ag₂ at 0.8 Å, Ag at 1.7 Å, which ranks 0.27 J/m² behind: electron barrier 1.13 eV, hole barrier 0.57 eV, dipole −0.62 eV and work of separation 0.90 J/m², with a bare work function of 4.10 eV for BaAg₅ and Ag–Si nearest across (its joined cell's furthest atom, of Ag, moved 1.25 Å; less sure, for a rearranged joined cell)"], "bonding": "shortest distance across 2.52 Å (Ag–Zn, the film's atom first); contacts within 1.17 times their covalent radii and 0.7 Å of both atoms' shortest: Ag–Zn 1.6 per nm² at 2.52–2.64 Å, Ag–As 4.1 per nm² at 2.55–3.00 Å, Ba–As 6.6 per nm² at 3.01–3.79 Å, Ba–Si 2.5 per nm² at 3.28–3.68 Å, Ba–Zn 1.6 per nm² at 3.50–3.77 Å", "structure": {"cell_A": [[5.592, 0.0, 0.0], [0.0, 21.804, 0.0], [0.0, 0.0, 51.2]], "symbols": "As As Zn Zn Si Si As As As As Zn Zn Si Si As As As As Zn Zn Si Si As As As As Zn Zn Si Si As As As As Zn Zn Si Si As As As As Zn Zn Si Si As As As As Zn Zn Si Si As As As As Zn Zn Si Si As As As As Zn Zn Si Si As As As As Zn Zn Si Si As As As As Zn Zn Si Si As As As As Zn Zn Si Si As As As As Zn Zn Si Si As As As As Zn Zn Si Si As As As As Zn Zn Si Si As As As As Zn Zn Si Si As As Ag Ag Ag Ag Ba Ag Ag Ag Ag Ag Ba Ag Ag Ag Ag Ag Ba Ag Ag Ag Ag Ag Ba Ag Ag Ag Ag Ag Ba Ag Ag Ag Ag Ag Ba Ag Ag Ag Ag Ag Ba Ag Ag Ag Ag Ag Ba Ag Ag Ag Ag Ag Ba Ag Ag Ag Ag Ag Ba Ag Ag Ag Ag Ag Ba Ag Ag Ag Ag Ag Ba Ag Ag Ag Ag Ag Ba Ag Ag Ag Ag Ag Ba Ag Ag Ag Ag Ag Ba Ag", "substrate_atoms": 128, "positions_from_the_learned_potential_A": [[1.09, 0.59, 6.54], [4.82, 9.71, 6.69], [2.11, 6.35, 8.33], [0.36, 2.21, 8.19], [2.85, 10.7, 8.01], [0.4, 8.13, 8.17], [1.54, 9.56, 9.61], [4.31, 6.88, 9.34], [4.02, 1.4, 9.35], [1.39, 4.14, 9.36], [5.53, 10.97, 10.8], [2.88, 8.11, 10.9], [5.54, 5.44, 10.76], [2.77, 2.78, 10.79], [4.19, 4.09, 12.13], [1.47, 1.36, 12.21], [1.33, 6.81, 12.21], [4.19, 9.54, 12.28], [2.8, 5.45, 13.6], [5.59, 2.73, 13.6], [2.8, 10.9, 13.6], [5.59, 8.18, 13.6], [1.4, 9.54, 14.93], [4.26, 6.81, 15.0], [4.12, 1.36, 15.0], [1.4, 4.09, 15.07], [5.59, 10.9, 16.4], [2.8, 8.18, 16.4], [5.59, 5.45, 16.4], [2.8, 2.73, 16.4], [4.19, 4.09, 17.73], [1.47, 1.36, 17.8], [1.33, 6.81, 17.8], [4.19, 9.54, 17.87], [2.8, 5.45, 19.19], [5.59, 2.73, 19.19], [2.8, 10.9, 19.19], [5.59, 8.18, 19.19], [1.4, 9.54, 20.52], [4.26, 6.81, 20.59], [4.12, 1.36, 20.59], [1.4, 4.09, 20.66], [5.59, 10.9, 21.99], [2.8, 8.18, 21.99], [5.59, 5.45, 21.99], [2.8, 2.73, 21.99], [4.19, 4.07, 23.31], [1.5, 1.34, 23.42], [1.28, 6.87, 23.38], [4.19, 9.53, 23.44], [2.76, 5.48, 24.65], [5.53, 2.66, 24.78], [2.84, 10.82, 24.84], [5.58, 8.25, 24.82], [1.24, 9.72, 26.24], [4.17, 6.83, 26.09], [4.14, 1.36, 26.36], [1.35, 4.13, 26.08], [0.45, 0.78, 28.15], [2.28, 7.78, 27.25], [5.41, 5.34, 27.4], [2.42, 2.56, 27.49], [4.05, 4.0, 28.72], [0.84, 6.72, 28.98], [1.09, 11.49, 6.54], [4.82, 20.61, 6.69], [2.11, 17.26, 8.33], [0.36, 13.11, 8.19], [2.85, 21.61, 8.01], [0.4, 19.03, 8.17], [1.54, 20.46, 9.61], [4.31, 17.78, 9.34], [4.02, 12.3, 9.35], [1.39, 15.04, 9.36], [5.53, 0.07, 10.8], [2.88, 19.01, 10.9], [5.54, 16.34, 10.76], [2.77, 13.68, 10.79], [4.19, 14.99, 12.13], [1.47, 12.26, 12.21], [1.33, 17.72, 12.21], [4.19, 20.44, 12.28], [2.8, 16.35, 13.6], [5.59, 13.63, 13.6], [2.8, 21.8, 13.6], [5.59, 19.08, 13.6], [1.4, 20.44, 14.93], [4.26, 17.72, 15.0], [4.12, 12.26, 15.0], [1.4, 14.99, 15.07], [5.59, 21.8, 16.4], [2.8, 19.08, 16.4], [5.59, 16.35, 16.4], [2.8, 13.63, 16.4], [4.19, 14.99, 17.73], [1.47, 12.26, 17.8], [1.33, 17.72, 17.8], [4.19, 20.44, 17.87], [2.8, 16.35, 19.19], [5.59, 13.63, 19.19], [2.8, 21.8, 19.19], [5.59, 19.08, 19.19], [1.4, 20.44, 20.52], [4.26, 17.72, 20.59], [4.12, 12.26, 20.59], [1.4, 14.99, 20.66], [5.59, 21.8, 21.99], [2.8, 19.08, 21.99], [5.59, 16.35, 21.99], [2.8, 13.63, 21.99], [4.24, 14.94, 23.31], [1.52, 12.2, 23.41], [1.32, 17.78, 23.37], [4.18, 20.46, 23.45], [2.9, 16.45, 24.61], [5.57, 13.5, 24.78], [2.87, 0.01, 24.85], [0.04, 19.21, 24.79], [1.3, 20.67, 26.23], [4.35, 17.73, 26.1], [4.16, 12.14, 26.36], [1.49, 15.03, 25.93], [0.46, 12.7, 28.27], [2.46, 18.78, 27.09], [0.13, 16.27, 27.36], [2.62, 13.59, 27.41], [4.47, 14.7, 28.59], [1.39, 17.49, 28.85], [2.93, 6.56, 44.66], [4.3, 8.74, 43.81], [1.55, 8.74, 43.82], [0.13, 6.56, 43.07], [2.92, 6.56, 41.29], [0.13, 8.74, 41.25], [0.13, 6.56, 39.52], [1.53, 8.74, 38.63], [4.32, 8.74, 38.63], [2.92, 6.56, 37.74], [0.13, 6.56, 35.97], [2.92, 8.74, 35.97], [2.96, 6.64, 34.17], [4.42, 8.84, 33.21], [1.65, 8.87, 33.12], [0.34, 6.59, 32.64], [3.37, 6.48, 30.7], [0.28, 8.68, 30.59], [2.93, 10.92, 44.66], [4.3, 13.1, 43.81], [1.55, 13.1, 43.82], [0.13, 10.92, 43.07], [2.92, 10.92, 41.29], [0.13, 13.1, 41.25], [0.13, 10.92, 39.52], [1.53, 13.1, 38.63], [4.32, 13.1, 38.63], [2.92, 10.92, 37.74], [0.13, 10.92, 35.97], [2.92, 13.1, 35.97], [2.9, 10.9, 34.26], [4.21, 12.94, 33.23], [1.42, 13.02, 33.32], [0.19, 10.93, 32.03], [3.04, 10.88, 29.52], [5.44, 13.2, 30.7], [2.93, 15.28, 44.66], [4.3, 17.46, 43.81], [1.55, 17.46, 43.82], [0.13, 15.28, 43.07], [2.92, 15.28, 41.29], [0.13, 17.46, 41.25], [0.13, 15.28, 39.52], [1.53, 17.46, 38.63], [4.32, 17.46, 38.63], [2.92, 15.28, 37.74], [0.13, 15.28, 35.97], [2.92, 17.46, 35.97], [2.9, 15.22, 34.23], [4.17, 17.51, 33.32], [1.41, 17.43, 33.46], [5.48, 15.24, 32.68], [2.52, 15.21, 30.87], [5.53, 17.47, 30.93], [2.93, 19.64, 44.66], [4.3, 0.02, 43.81], [1.55, 0.02, 43.82], [0.13, 19.64, 43.07], [2.92, 19.65, 41.29], [0.13, 0.02, 41.25], [0.13, 19.64, 39.52], [1.53, 0.02, 38.63], [4.32, 0.02, 38.63], [2.92, 19.64, 37.74], [0.13, 19.64, 35.97], [2.92, 0.02, 35.97], [2.86, 19.67, 34.18], [4.31, 0.01, 33.29], [1.53, 0.06, 33.32], [0.16, 19.67, 32.53], [2.96, 19.67, 30.46], [0.18, 0.02, 30.64], [2.93, 2.2, 44.66], [4.3, 4.38, 43.81], [1.55, 4.38, 43.82], [0.13, 2.2, 43.07], [2.92, 2.2, 41.29], [0.13, 4.38, 41.25], [0.13, 2.2, 39.52], [1.53, 4.38, 38.63], [4.32, 4.38, 38.63], [2.92, 2.2, 37.74], [0.13, 2.2, 35.97], [2.92, 4.38, 35.97], [2.99, 2.2, 34.22], [4.42, 4.43, 33.41], [1.66, 4.35, 33.28], [0.12, 2.23, 32.51], [2.94, 1.95, 30.64], [0.36, 4.35, 30.72]], "relaxed_positions_A": [[1.09, 0.59, 6.54], [4.82, 9.71, 6.69], [2.11, 6.35, 8.33], [0.36, 2.21, 8.19], [2.85, 10.7, 8.01], [0.4, 8.13, 8.17], [1.54, 9.56, 9.61], [4.31, 6.88, 9.34], [4.02, 1.4, 9.35], [1.39, 4.14, 9.36], [5.53, 10.97, 10.8], [2.88, 8.11, 10.9], [5.54, 5.44, 10.76], [2.77, 2.78, 10.79], [4.19, 4.09, 12.13], [1.47, 1.36, 12.21], [1.33, 6.81, 12.21], [4.19, 9.54, 12.28], [2.8, 5.45, 13.6], [5.59, 2.73, 13.6], [2.8, 10.9, 13.6], [5.59, 8.18, 13.6], [1.4, 9.54, 14.93], [4.26, 6.81, 15.0], [4.12, 1.36, 15.0], [1.4, 4.09, 15.07], [5.59, 10.9, 16.4], [2.8, 8.18, 16.4], [5.59, 5.45, 16.4], [2.8, 2.73, 16.4], [4.19, 4.09, 17.73], [1.47, 1.36, 17.8], [1.33, 6.81, 17.8], [4.19, 9.54, 17.87], [2.8, 5.45, 19.19], [5.59, 2.73, 19.19], [2.8, 10.9, 19.19], [5.59, 8.18, 19.19], [1.4, 9.54, 20.52], [4.26, 6.81, 20.59], [4.12, 1.36, 20.59], [1.4, 4.09, 20.66], [5.59, 10.9, 21.99], [2.8, 8.18, 21.99], [5.59, 5.45, 21.99], [2.8, 2.73, 21.99], [4.2, 4.07, 23.31], [1.5, 1.35, 23.43], [1.27, 6.87, 23.38], [4.18, 9.54, 23.45], [2.76, 5.47, 24.65], [5.52, 2.66, 24.8], [2.82, 10.84, 24.86], [5.56, 8.25, 24.82], [1.22, 9.71, 26.25], [4.16, 6.83, 26.1], [4.15, 1.34, 26.36], [1.35, 4.14, 26.1], [0.47, 0.86, 28.24], [2.26, 7.74, 27.25], [5.42, 5.36, 27.42], [2.44, 2.58, 27.48], [4.06, 3.99, 28.72], [0.81, 6.77, 29.02], [1.09, 11.49, 6.54], [4.82, 20.61, 6.69], [2.11, 17.26, 8.33], [0.36, 13.11, 8.19], [2.85, 21.61, 8.01], [0.4, 19.03, 8.17], [1.54, 20.46, 9.61], [4.31, 17.78, 9.34], [4.02, 12.3, 9.35], [1.39, 15.04, 9.36], [5.53, 0.07, 10.8], [2.88, 19.01, 10.9], [5.54, 16.34, 10.76], [2.77, 13.68, 10.79], [4.19, 14.99, 12.13], [1.47, 12.26, 12.21], [1.33, 17.72, 12.21], [4.19, 20.44, 12.28], [2.8, 16.35, 13.6], [5.59, 13.63, 13.6], [2.8, 21.8, 13.6], [5.59, 19.08, 13.6], [1.4, 20.44, 14.93], [4.26, 17.72, 15.0], [4.12, 12.26, 15.0], [1.4, 14.99, 15.07], [5.59, 21.8, 16.4], [2.8, 19.08, 16.4], [5.59, 16.35, 16.4], [2.8, 13.63, 16.4], [4.19, 14.99, 17.73], [1.47, 12.26, 17.8], [1.33, 17.72, 17.8], [4.19, 20.44, 17.87], [2.8, 16.35, 19.19], [5.59, 13.63, 19.19], [2.8, 21.8, 19.19], [5.59, 19.08, 19.19], [1.4, 20.44, 20.52], [4.26, 17.72, 20.59], [4.12, 12.26, 20.59], [1.4, 14.99, 20.66], [5.59, 21.8, 21.99], [2.8, 19.08, 21.99], [5.59, 16.35, 21.99], [2.8, 13.63, 21.99], [4.24, 14.95, 23.31], [1.51, 12.21, 23.4], [1.31, 17.79, 23.37], [4.17, 20.46, 23.44], [2.9, 16.47, 24.62], [5.57, 13.5, 24.8], [2.87, 0.01, 24.86], [0.03, 19.21, 24.78], [1.28, 20.68, 26.22], [4.35, 17.76, 26.11], [4.18, 12.12, 26.35], [1.5, 15.03, 25.92], [0.58, 12.8, 28.4], [2.44, 18.78, 27.09], [0.15, 16.3, 27.34], [2.7, 13.65, 27.39], [4.52, 14.75, 28.61], [1.43, 17.46, 28.86], [2.93, 6.54, 44.67], [4.31, 8.72, 43.82], [1.55, 8.72, 43.82], [0.13, 6.53, 43.07], [2.92, 6.54, 41.29], [0.13, 8.71, 41.26], [0.13, 6.53, 39.52], [1.53, 8.71, 38.63], [4.32, 8.72, 38.63], [2.93, 6.53, 37.74], [0.13, 6.54, 35.97], [2.93, 8.71, 35.97], [2.96, 6.57, 34.19], [4.4, 8.75, 33.27], [1.63, 8.76, 33.21], [0.32, 6.53, 32.62], [3.33, 6.47, 30.7], [0.25, 8.7, 30.7], [2.93, 10.9, 44.67], [4.31, 13.08, 43.82], [1.55, 13.08, 43.82], [0.13, 10.9, 43.07], [2.92, 10.9, 41.29], [0.13, 13.08, 41.26], [0.13, 10.89, 39.52], [1.53, 13.08, 38.63], [4.32, 13.08, 38.63], [2.93, 10.89, 37.74], [0.13, 10.9, 35.97], [2.93, 13.08, 35.97], [2.89, 10.86, 34.2], [4.21, 12.96, 33.33], [1.41, 13.05, 33.41], [0.21, 10.87, 32.27], [3.12, 10.75, 29.35], [5.38, 13.0, 30.79], [2.93, 15.26, 44.67], [4.31, 17.44, 43.82], [1.55, 17.44, 43.82], [0.13, 15.26, 43.07], [2.92, 15.26, 41.29], [0.13, 17.44, 41.26], [0.13, 15.26, 39.52], [1.53, 17.44, 38.63], [4.32, 17.44, 38.63], [2.93, 15.26, 37.74], [0.13, 15.26, 35.97], [2.93, 17.44, 35.97], [2.89, 15.23, 34.22], [4.18, 17.49, 33.31], [1.41, 17.39, 33.42], [5.44, 15.22, 32.63], [2.43, 15.06, 30.78], [5.49, 17.46, 30.9], [2.93, 19.62, 44.67], [4.31, -0.01, 43.82], [1.55, -0.01, 43.82], [0.13, 19.62, 43.07], [2.92, 19.62, 41.29], [0.13, -0.01, 41.26], [0.13, 19.62, 39.52], [1.53, -0.01, 38.63], [4.32, -0.01, 38.63], [2.93, 19.62, 37.74], [0.13, 19.62, 35.97], [2.93, -0.01, 35.97], [2.85, 19.64, 34.16], [4.31, -0.02, 33.31], [1.53, 0.03, 33.34], [0.16, 19.64, 32.53], [2.96, 19.69, 30.43], [0.18, 0.02, 30.73], [2.93, 2.17, 44.67], [4.31, 4.36, 43.82], [1.55, 4.35, 43.82], [0.13, 2.17, 43.07], [2.92, 2.18, 41.29], [0.13, 4.35, 41.26], [0.13, 2.17, 39.52], [1.53, 4.35, 38.63], [4.32, 4.35, 38.63], [2.93, 2.17, 37.74], [0.13, 2.17, 35.97], [2.93, 4.35, 35.97], [2.98, 2.17, 34.22], [4.42, 4.39, 33.41], [1.66, 4.32, 33.28], [0.12, 2.2, 32.54], [2.93, 1.99, 30.67], [0.37, 4.33, 30.72]], "largest_force_eV_per_A": 0.059}, "notes_on_the_results": {"known_limit": "Against measurements of liquid metals on crystals with a gap, this method's works of separation did worse than predicting no change. They are those of ideal, clean faces, and can be many times the measured ones, above all on diamond, SiC and nitrides. Our DFT code often warns that a k-mesh, which is shifted off Γ, lacks the crystal's symmetry. For 107 bulk crystals with that warning, the HSE06 gaps were within 0.1 eV of VASP's. Its effect on the slabs is untested. ", "warnings": ["ZnSiAs₂'s bare levels, and so the dipole, are those of its partly filled plane, and may be far from a real surface's. So may the line-up, where the crystals hardly bond.", "The joined cell has rearranged, moving an atom of Zn in ZnSiAs₂ by 2.2 Å and an atom of Ba in BaAg₅ by 1.3 Å, and another search could end elsewhere."]}, "run_times": ["structure search with the learned potential PET-MAD and D3 (218 atoms): 418 s on 16 vCPUs (Intel Xeon).", "r²SCAN+rVV10 potentials and edges of a bulk crystal in our DFT code (8 atoms): 8 s on 16 vCPUs (AMD EPYC).", "HSE06 band edges of a bulk crystal in our DFT code (8 atoms): 18 s on 16 vCPUs (Intel Xeon).", "r²SCAN+rVV10 relaxation of a slab in our DFT code, 2 runs (218 atoms): 804 to 849 s each on 60 vCPUs (AMD EPYC).", "r²SCAN+rVV10 single point of a slab in our DFT code, 2 runs (218 atoms): 352 to 416 s each on 60 vCPUs (AMD EPYC).", "r²SCAN+rVV10 relaxation of a slab in our DFT code, 3 runs (90 to 128 atoms): 78 to 326 s each on 16 vCPUs (AMD EPYC).", "r²SCAN+rVV10 single point of a slab in our DFT code, 3 runs (90 to 128 atoms): 107 to 204 s each on 16 vCPUs (AMD EPYC, Intel Xeon)."]}